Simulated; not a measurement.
{"formula": "CoRuP", "space_group": "Pnma", "property": "magnetic ground state among collinear orders", "method": {"name": "r²SCAN", "program": "dft", "known_error": "On metals of V to Ni other than oxides and halides in our tests, it told rightly whether a magnet has a net moment or is an antiferromagnet in 82 of 96, made strong magnets' net moments 14% too large on average, and gave moments to 13 of 22 that have no magnetic order. Its competing phases and elements may have used any of our builds. Put on one zero, their energies agreed within 0.13 meV per atom in nine of ten, but about one magnetic run in fifty ended in another state."}, "notes": ["The moments are spins alone, and a site's is that within a sphere whose radius is about 0.4 of its atom's shortest bond.", "Moments that are too large can reverse the polarisation's sign, as they do in iron.", "In our tests r²SCAN made most magnetic metals' net moments too large, a few by over half. A weak moment can be several times too large, and even a large one may not be real."], "caution": "Some of these results are doubtful; see the notes after them.", "structure": {"cell": {"a": 5.715, "b": 3.673, "c": 6.63}, "sites": [["Co", "4c", 0.1384, 0.25, 0.0662], ["Ru", "4c", 0.0268, 0.25, 0.6653], ["P", "4c", 0.26, 0.25, 0.3799]], "relaxed_in": "r²SCAN", "starting_structure": "a guess, made by putting other elements into another crystal's structure, and relaxing or resizing it with learned potentials"}, "values": {"magnetic_order": "ferromagnetic", "kind_of_order_is_decided_in_this_method": true, "net_moment_μB_per_formula_unit": 1.66, "magnetisation_T": 0.55, "site_moments_μB": {"Co": 1.03, "Ru": 0.66}, "spin_polarisation_at_fermi_level_percent": -54, "list_of_orders": [{"order": "parallel spins", "energy_meV_per_magnetic_atom": 0}, {"order": "spins opposed in none of the Co–Co pairs at 2.58 Å, half of the Co–Ru pairs at 2.70 Å, 1/5 at 2.73 Å and half of the Co–Co pairs at 3.76 Å (0.2 μB on Ru)", "energy_meV_per_magnetic_atom": 42}, {"order": "spins opposed in half of the Co–Co pairs at 2.58 Å, none of the Co–Ru pairs at 2.70 Å, 2/5 at 2.73 Å and all of the Co–Co pairs at 3.76 Å (0.3 μB on Ru)", "energy_meV_per_magnetic_atom": 55}, {"order": "spins opposed in all of the Co–Co pairs at 2.58 Å and none at 3.76 Å (0.6 μB on Co and 0.1 μB on Ru)", "energy_meV_per_magnetic_atom": 87}]}, "ground_state": {"method": "r²SCAN", "program": "dft", "energy_above_hull_meV_per_atom": 0}, "notes_on_the_results": {"notes": ["By their coarse meshes of k-points, the list's energies can be several meV off.", "The polarisation is averaged over about 0.1 eV, and is negative since it favours the minority spin.", "This is the lowest state found from 18 collinear starts. The list's distances and energies, per Co or Ru atom, are from rougher runs with fewer k-points, on the structure relaxed from parallel spins. With the two compared states relaxed and with the full k-points, the best other state lies 39 meV per Co or Ru atom higher. The list leaves out further states, from +56 up."]}}